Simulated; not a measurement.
{"material": "amorphous As₃₉Si₈Se₃₅S₁₈", "family": "chalcogenide glasses", "design": {"Ge": 0, "As": 39, "Sb": 0, "Si": 8, "Ga": 0, "chalcogens": {"Se": 66, "S": 34}}, "nominal_atomic_percent": {"As": 39, "Si": 8, "Se": 34.98, "S": 18.02}, "method": "One small cell of this glass, which a learned potential quenched from the melt. r²SCAN-D3 in the DFT code relaxed the atoms without spin, in a cell whose volume the potential had set, and HSE06 was run on the result. A gap lies between a cell's highest filled and lowest empty levels at Γ. The gap without tail states leaves about four orbitals per hundred atoms out of each band. The formation energy is from the elements' crystals, with no correction. The quench is many orders of magnitude faster than any real melt's, and the glass has no hydrogen or pores, so a deposited film may be denser or lighter. This composition may crystallise or unmix when it is really melted. In tests r²SCAN-D3 lowered the potential's resting cells by 20 to 75 meV/atom, so the potential's structures are approximate.", "check_against_measurements": "None of these values has been checked against measurements.", "atoms_in_the_cell": {"As": 30, "S": 14, "Se": 27, "Si": 6}, "shows_crystalline_order": false, "formation_energy_ev_per_atom": -0.147, "r2scan_gap_ev": 0.941, "r2scan_gap_without_tail_states_ev": 1.833, "hse06_gap_ev": 1.36, "hse06_gap_without_tail_states_ev": 2.335, "relaxation": {"converged": true, "steps": 15, "energy_change_ev": -1.809, "largest_force_left_ev_per_angstrom": 0.048}, "structure_from_the_learned_potential": {"cubic_cell_side_angstrom": 13.184, "positions_angstrom": {"As": [[3.647, 12.794, 10.458], [3.248, 3.854, 5.198], [3.035, 3.391, 1.313], [6.731, 3.251, 0.749], [4.179, 3.462, 7.517], [7.377, 3.655, 11.553], [9.606, 8.121, 10.638], [4.78, 4.632, 0.06], [12.411, 11.415, 10.931], [5.596, 6.134, 4.787], [11.08, 7.795, 7.07], [3.35, 11.673, 5.782], [12.997, 4.157, 2.335], [6.054, 8.993, 9.591], [4.94, 3.368, 11.06], [12.937, 11.647, 1.94], [6.964, 6.149, 11.159], [6.117, 12.171, 3.708], [1.919, 2.589, 12.396], [9.646, 11.89, 3.486], [11.937, 2.046, 12.261], [3.096, 0.702, 4.514], [13.138, 2.05, 5.461], [4.291, 1.271, 12.165], [0.048, 10.041, 5.139], [6.059, 12.664, 9.791], [10.73, 1.889, 4.903], [9.977, 4.842, 0.466], [2.852, 8.81, 9.085], [10.24, 3.09, 7.107]], "S": [[9.482, 11.937, 8.776], [8.845, 8.388, 2.914], [6.899, 9.076, 5.425], [5.385, 7.29, 2.812], [11.545, 7.165, 11.371], [12.301, 9.921, 9.197], [9.171, 0.972, 11.119], [11.055, 12.84, 1.978], [10.473, 10.932, 12.047], [4.856, 1.274, 7.28], [0.543, 1.042, 0.11], [6.165, 10.497, 2.141], [8.353, 1.99, 7.776], [10.178, 9.693, 6.145]], "Se": [[0.684, 9.946, 12.186], [7.038, 11.394, 11.624], [2.32, 10.081, 4.335], [1.842, 5.387, 1.835], [3.279, 6.24, 5.488], [12.294, 9.596, 2.938], [11.676, 1.785, 8.572], [13.135, 4.103, 11.939], [8.261, 7.617, 12.589], [8.658, 6.237, 9.461], [1.401, 7.036, 9.815], [5.804, 10.945, 8.141], [11.45, 5.974, 2.044], [4.303, 0.096, 2.556], [0.862, 0.746, 3.617], [7.957, 0.338, 2.928], [13.166, 7.719, 5.832], [5.366, 3.835, 4.063], [4.701, 7.53, 8.218], [4.157, 9.243, 11.062], [1.675, 12.379, 7.39], [2.117, 2.762, 8.607], [9.577, 6.354, 5.8], [10.56, 12.811, 5.573], [8.029, 4.872, 1.922], [10.453, 2.529, 0.95], [13.126, 4.369, 4.762]], "Si": [[9.65, 0.874, 9.03], [13.037, 8.498, 10.624], [9.088, 12.02, 10.868], [6.775, 8.831, 3.293], [8.908, 8.382, 5.059], [3.096, 0.71, 8.399]]}}, "structure_relaxed_by_dft": {"cubic_cell_side_angstrom": 13.184, "positions_angstrom": {"As": [[3.719, 12.965, 10.619], [3.024, 3.684, 4.829], [3.241, 3.88, 1.321], [6.876, 3.36, 0.688], [4.004, 3.451, 7.115], [7.652, 3.854, 11.563], [9.421, 8.185, 10.379], [5.06, 4.864, 13.166], [12.24, 11.307, 10.854], [5.528, 6.066, 5.049], [10.98, 7.571, 6.954], [3.456, 11.723, 5.929], [0.042, 4.596, 1.418], [5.912, 8.967, 9.713], [5.211, 3.493, 11.051], [13.012, 11.777, 2.105], [6.858, 6.201, 11.057], [6.038, 12.024, 3.6], [2.409, 2.822, 12.337], [9.604, 11.885, 3.513], [12.169, 2.16, 12.288], [2.951, 0.593, 4.513], [13.085, 1.825, 5.671], [4.487, 1.447, 12.271], [0.149, 9.93, 5.429], [6.03, 12.693, 9.799], [10.731, 1.993, 4.966], [10.04, 4.847, 0.556], [2.797, 8.792, 9.161], [10.36, 3.084, 7.224]], "S": [[9.354, 11.956, 8.898], [8.744, 8.466, 2.788], [6.848, 9.097, 5.321], [5.438, 6.983, 2.881], [11.306, 7.099, 11.076], [12.251, 9.852, 9.084], [9.142, 0.916, 11.3], [10.994, 12.666, 1.86], [10.341, 10.755, 12.044], [4.796, 1.248, 7.219], [0.977, 1.214, 13.038], [5.738, 10.296, 2.134], [8.414, 2.113, 7.936], [10.083, 9.516, 6.181]], "Se": [[0.472, 9.817, 12.102], [6.874, 11.364, 11.674], [2.51, 9.804, 4.884], [1.992, 5.958, 1.363], [3.128, 6.043, 5.449], [12.431, 9.743, 3.218], [11.666, 1.698, 8.751], [12.885, 4.418, 12.14], [8.207, 7.694, 12.41], [8.369, 6.36, 9.155], [1.333, 6.952, 9.785], [5.668, 10.906, 8.235], [11.546, 6.211, 1.913], [4.344, 0.232, 2.573], [0.718, 0.546, 3.54], [7.857, 0.164, 2.686], [13.092, 7.552, 5.73], [5.735, 3.747, 4.676], [4.623, 7.517, 8.242], [4.039, 9.208, 11.197], [1.817, 12.327, 7.566], [2.083, 2.799, 8.642], [9.505, 6.274, 5.516], [10.391, 12.886, 5.554], [8.284, 4.662, 2.172], [10.78, 2.587, 1.091], [0.415, 4.012, 5.087]], "Si": [[9.59, 0.883, 9.207], [12.899, 8.354, 10.476], [8.949, 11.992, 11.005], [6.63, 8.694, 3.222], [8.817, 8.356, 4.913], [3.149, 0.821, 8.532]]}}, "run_times": ["a learned potential's quench at 0.5 K/ps in LAMMPS, 4 melts to a run, 4 runs (400 atoms): 7,067 to 7,832 s each on 4 vCPUs (AMD EPYC).", "a learned potential's quench of 6 small cells in LAMMPS (77 atoms): 290 s on 4 vCPUs (AMD EPYC).", "r²SCAN-D3 relaxation, 6 runs (77 to 81 atoms): 139 to 544 s each on 16 vCPUs (AMD EPYC).", "r²SCAN-D3 single point, 6 runs (77 to 81 atoms): 9 to 17 s each on 16 vCPUs (AMD EPYC).", "HSE06 single point, 6 runs (77 to 81 atoms): 27 to 56 s each on 16 vCPUs (AMD EPYC)."]}